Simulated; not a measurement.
{"material": "R-3 ZnPdF₆(01-12) on R-3 CaMgC₂O₆(10-11)", "family": "junctions of semiconductors and insulators", "design": {"substrate": "CaMgC2O6", "film": "ZnPdF6", "fit": 1}, "method": "One abrupt interface between two stoichiometric slabs in vacuum, at 0 K, with the film strained to the substrate. Indices are on the axes of each space group's standard setting. Each crystal was relaxed beforehand in r²SCAN+rVV10 in VASP. The learned potential PET-MAD ranked its faces and endings, and with D3 chose the arrangement, and but for magnetic metals and some other magnets set the film's thinning and inner displacements and each slab's far face, which DFT holds as they are. r²SCAN+rVV10 in our DFT code (PAW, 480 eV, dipole correction) relaxed up to 6 Å on each side of the interface, and the same atoms of each slab alone, for up to three pairs of endings. The values are those of the pair with the highest work of separation less the cost of its two cuts, which is the potential's less what the bare slabs gain in DFT. Band edges are those of the unstrained bulk crystals in HSE06, plus any spin–orbit shift from r²SCAN in VASP, lined up by the atoms' potentials in each slab's middle, and followed to the interface along any field there.", "check_against_measurements": {"summary": "The valence offsets were compared with published measurements on 103 pairs, whatever face was measured, and the conduction offsets on 40, many of them derived from measured gaps. They were 0.91 and 0.93 eV off (root mean square). Half of the valence offsets were within 0.38 eV, but 19 missed by over 1 eV, and the worst by 3.9 eV. Sorted afterwards, those with a face that is said to be made neutral by a partly filled plane, or with a warning of a field, did no better than predicting no change, and those with a gap of over 6 eV were about 1.2 eV off. The work and the dipole are unchecked. About a fifth of the library was added after this comparison: most of its magnets, ordered alloys and semimetals, every crystal of over 24 atoms, and those with Pr, Nd or a noble gas.", "properties": {"valence offset": {"bar": "missed, with a mean error in a change of 0.92 eV, against a bar of 0.35 and 1.76 for predicting no change", "least_change_taken_as_resolved": "0.95 eV"}, "conduction offset": {"bar": "missed, with a mean error in a change of 0.70 eV, against a bar of 0.35 and 1.42 for predicting no change", "least_change_taken_as_resolved": "0.95 eV"}}}, "known_limit": "Our DFT code often warns that a k-mesh, which is shifted off Γ, lacks the crystal's symmetry. For 107 bulk crystals with that warning, the HSE06 gaps were within 0.1 eV of VASP's. Its effect on the slabs is untested.", "warnings": ["Nothing tests how far the two crystals would react in time, or whether this interface could be grown. Other faces, endings or oxygen contents can give very different values."], "caution": "Some of these results are doubtful; see the notes after them.", "substrate": {"formula": "CaMgC2O6", "space_group": "R-3", "lattice_lengths_A": [4.799, 4.799, 15.788], "face": "(10-11)", "cells_in_the_ending": 2, "outer_planes_before_relaxing": "CaO₂, C₂O₂ at 1.2 Å, Mg₂O₄ at 2.2 Å", "on_the_relaxed_bare_face": "each element's outermost atom lies at a depth of 0.0 Å for O, 0.3 Å for Ca, 0.9 Å for C and 2.0 Å for Mg", "hse06_gap_eV": 7.2, "r2scan_rvv10_gap_without_spin_orbit_coupling_eV": 5.84, "spin_orbit_coupling_included": false, "bare_ionisation_energy_eV": 7.43, "bare_electron_affinity_eV": 0.24}, "film": {"formula": "ZnPdF6", "space_group": "R-3", "lattice_lengths_A": [4.864, 4.864, 13.649], "face": "(01-12)", "cells_in_the_ending": 1, "outer_planes_before_relaxing": "F, F₂ at 1.2 Å, ZnPd at 1.7 Å, F₂ at 2.3 Å (the cut goes through a plane of F₂, and leaves it partly filled, with F)", "on_the_relaxed_bare_face": "each element's outermost atom lies at a depth of 0.0 Å for F, 1.7 Å for Pd and 1.9 Å for Zn", "note": "The lattice lengths are the unstrained crystal's, and the bare levels the strained film's.", "hse06_gap_eV": 3.9, "r2scan_rvv10_gap_without_spin_orbit_coupling_eV": 2.19, "spin_orbit_coupling_included": true, "bare_ionisation_energy_eV": 10.99, "bare_electron_affinity_eV": 7.09}, "fit": "2 cells of ZnPdF₆(01-12) on 2 of CaMgC₂O₆(10-11), with [2-1-10] along [1-210], in 52.2 Å² and 196 atoms; the film is strained by +1.8% and −1.3% in the plane and +0.0% along its normal", "values": {"valence_offset_eV": -1.97, "conduction_offset_eV": -5.27, "work_of_separation_J_per_m2": 0.68, "shortest_distance_across_A": 1.96, "interface_dipole_eV": 1.59, "alignment": "staggered (type II), with the lower conduction edge in ZnPdF₆ and the higher valence edge in CaMgC₂O₆"}, "standard_errors": {}, "definitions": {"valence_offset_eV": "The film's valence edge less the substrate's.", "conduction_offset_eV": "The film's conduction edge less the substrate's.", "work_of_separation_J_per_m2": "The energy to part the interface into two relaxed slabs, with the film still strained.", "shortest_distance_across_A": "The shortest distance between an atom of the substrate and one of the film.", "interface_dipole_eV": "How far joining raises the film's levels against the substrate's, from where a common vacuum level puts them."}, "search": ["the learned potential PET-MAD, with D3's dispersion, relaxed 32 placings, and has a work of separation of 0.87 J/m² for this one", "CaMgC₂O₆(10-11) is made neutral by a partly filled outer plane, and ends, before relaxing and in 2 cells of its face, in CaO₂, C₂O₂ at 1.2 Å, Mg₂O₄ at 2.2 Å", "ZnPdF₆ ends, before relaxing and in one cell of its face, in F, F₂ at 1.2 Å, ZnPd at 1.7 Å, F₂ at 2.3 Å (the cut goes through a plane of F₂, and leaves it partly filled, with F)"], "other_endings": [], "bonding": "shortest distance across 1.96 Å (Zn–O, the film's atom first); contacts within 1.17 times their covalent radii and 0.7 Å of both atoms' shortest: Zn–O 3.8 per nm² at 1.96–2.02 Å, F–Mg 1.9 per nm² at 2.25 Å, F–Ca 5.7 per nm² at 2.35–2.52 Å", "structure": {"cell_A": [[4.799, 0.0, 0.0], [0.0, 10.884, 0.0], [0.0, 0.0, 56.0]], "symbols": "O O Ca C C O O O O Mg Mg O O O O C C O O Ca Ca O O C C O O O O Mg Mg O O O O C C O O Ca Ca O O C C O O O O Mg Mg O O O O C C O O Ca Ca O O C C O O O O Mg Mg O O O O C C O O Ca Ca O O C C O O O O Mg Mg O O O O C C Ca O O F F F Zn Pd F F F F F F Zn Pd F F F F F F Zn Pd F F F F F F Zn Pd F F F F F F Zn Pd F F F F F F Zn Pd F F F F F F Zn Pd F F F F F F Zn Pd F F F F F F Zn Pd F F F F F F Zn Pd F F F F F F Zn Pd F F F F F F Zn Pd F F F", "substrate_atoms": 100, "positions_from_the_learned_potential_A": [[1.51, 3.62, 7.5], [4.6, 6.49, 7.12], [2.39, 5.7, 7.44], [2.29, 2.82, 8.18], [0.13, 7.3, 8.05], [3.52, 2.69, 7.9], [1.38, 7.64, 8.13], [1.74, 2.25, 9.2], [4.09, 7.71, 8.93], [0.09, 3.42, 9.15], [2.43, 8.93, 9.29], [3.45, 4.98, 9.36], [0.89, 10.18, 9.25], [1.3, 5.1, 9.9], [3.6, 10.37, 9.99], [2.53, 5.1, 10.25], [0.08, 10.41, 10.18], [4.25, 2.74, 10.99], [1.9, 8.05, 11.03], [4.8, 6.66, 11.15], [2.42, 1.19, 11.12], [2.88, 5.32, 11.45], [0.5, 10.73, 11.37], [4.78, 2.99, 12.14], [2.4, 8.38, 12.17], [1.26, 2.99, 12.27], [3.68, 8.41, 12.3], [4.03, 3.19, 13.16], [1.63, 8.64, 13.16], [2.4, 4.46, 13.19], [4.8, 9.9, 13.19], [0.77, 5.72, 13.22], [3.17, 0.28, 13.22], [3.52, 5.95, 14.08], [1.12, 0.51, 14.08], [4.8, 5.97, 14.23], [2.4, 0.53, 14.23], [1.89, 3.69, 15.04], [4.29, 9.13, 15.04], [2.4, 7.71, 15.2], [4.8, 2.27, 15.2], [0.51, 6.29, 15.37], [2.91, 0.85, 15.37], [2.4, 4.01, 16.18], [4.8, 9.45, 16.18], [3.68, 4.03, 16.33], [1.28, 9.47, 16.33], [1.63, 4.25, 17.18], [4.03, 9.69, 17.18], [4.8, 5.52, 17.21], [2.4, 0.08, 17.21], [3.17, 6.78, 17.24], [0.77, 1.34, 17.24], [1.12, 7.01, 18.1], [3.52, 1.57, 18.1], [2.4, 7.03, 18.25], [4.8, 1.59, 18.25], [4.29, 4.75, 19.06], [1.89, 10.19, 19.06], [4.8, 8.77, 19.22], [2.4, 3.33, 19.22], [2.91, 7.35, 19.39], [0.51, 1.9, 19.39], [4.8, 5.06, 20.2], [2.4, 10.51, 20.2], [1.28, 5.09, 20.35], [3.68, 10.53, 20.35], [4.03, 5.31, 21.2], [1.63, 10.75, 21.2], [2.4, 6.58, 21.23], [4.8, 1.13, 21.23], [0.77, 7.84, 21.26], [3.17, 2.4, 21.26], [3.57, 8.0, 22.22], [1.11, 2.63, 22.08], [0.05, 8.09, 22.31], [2.38, 2.59, 22.27], [1.85, 5.7, 23.0], [4.2, 0.29, 22.91], [2.47, 9.78, 23.41], [4.69, 4.3, 23.29], [0.62, 8.46, 23.39], [2.85, 2.79, 23.44], [2.14, 5.87, 24.23], [4.58, 0.49, 24.12], [3.26, 5.51, 24.71], [1.04, 0.6, 24.34], [1.23, 6.29, 25.05], [3.71, 0.49, 25.04], [0.51, 8.08, 25.67], [2.16, 1.77, 25.39], [3.4, 8.35, 25.15], [0.68, 3.42, 25.43], [1.86, 9.44, 26.28], [3.39, 3.06, 26.18], [3.05, 9.02, 26.21], [4.54, 3.55, 26.32], [2.15, 4.99, 26.8], [3.98, 9.19, 27.08], [4.77, 4.32, 27.33], [4.67, 1.47, 48.88], [2.43, 2.32, 47.72], [3.1, 10.5, 47.74], [1.64, 3.97, 46.99], [3.96, 1.27, 47.18], [4.79, 2.93, 46.64], [0.68, 0.21, 46.65], [3.22, 1.04, 45.36], [2.39, 3.77, 45.2], [0.04, 9.97, 44.08], [0.78, 1.87, 44.05], [3.96, 0.81, 43.52], [1.57, 3.53, 43.48], [2.35, 10.64, 42.93], [3.12, 2.54, 42.91], [0.81, 3.29, 41.74], [4.74, 0.58, 41.65], [2.42, 1.33, 40.47], [3.18, 4.11, 40.46], [1.57, 3.06, 39.9], [3.97, 0.34, 39.9], [4.75, 2.0, 39.35], [0.72, 10.23, 39.33], [3.21, 0.1, 38.16], [2.34, 2.83, 38.07], [0.03, 3.58, 36.89], [0.79, 0.92, 36.87], [3.97, 10.75, 36.32], [1.57, 2.59, 36.32], [2.35, 4.26, 35.76], [3.12, 1.6, 35.75], [0.81, 2.35, 34.57], [4.74, 10.52, 34.48], [2.42, 0.39, 33.31], [3.18, 3.17, 33.29], [1.58, 2.11, 32.75], [3.98, 10.29, 32.72], [4.78, 1.06, 32.16], [0.7, 3.82, 32.13], [3.3, 10.08, 30.91], [2.29, 1.83, 30.84], [0.04, 2.51, 29.64], [0.84, 10.85, 29.44], [3.96, 9.81, 28.98], [1.65, 1.64, 29.04], [2.39, 3.42, 28.65], [3.23, 0.73, 28.44], [1.12, 1.49, 27.18], [4.67, 6.91, 48.88], [2.43, 7.77, 47.72], [3.1, 5.06, 47.74], [1.64, 9.41, 46.99], [3.96, 6.71, 47.18], [4.79, 8.37, 46.64], [0.68, 5.65, 46.65], [3.22, 6.48, 45.36], [2.39, 9.21, 45.2], [0.04, 4.53, 44.08], [0.78, 7.31, 44.05], [3.96, 6.25, 43.52], [1.57, 8.97, 43.48], [2.35, 5.19, 42.93], [3.12, 7.98, 42.91], [0.81, 8.73, 41.74], [4.74, 6.02, 41.65], [2.42, 6.77, 40.47], [3.18, 9.55, 40.46], [1.57, 8.5, 39.9], [3.97, 5.78, 39.9], [4.75, 7.45, 39.35], [0.72, 4.79, 39.33], [3.21, 5.54, 38.16], [2.34, 8.27, 38.07], [0.03, 9.02, 36.89], [0.79, 6.36, 36.87], [3.97, 5.31, 36.32], [1.57, 8.03, 36.32], [2.35, 9.7, 35.76], [3.12, 7.04, 35.75], [0.81, 7.79, 34.57], [4.74, 5.08, 34.48], [2.42, 5.83, 33.31], [3.18, 8.62, 33.29], [1.56, 7.58, 32.8], [3.97, 4.84, 32.75], [4.77, 6.5, 32.18], [0.73, 9.3, 32.15], [3.2, 4.6, 30.99], [2.32, 7.3, 30.99], [4.74, 8.08, 29.79], [0.84, 5.39, 29.74], [4.11, 4.29, 29.3], [1.52, 7.14, 29.28], [2.18, 8.84, 28.86], [3.07, 6.13, 28.59], [0.85, 6.93, 27.45]], "relaxed_positions_A": [[1.51, 3.62, 7.5], [4.6, 6.49, 7.12], [2.39, 5.7, 7.44], [2.29, 2.82, 8.18], [0.13, 7.3, 8.05], [3.52, 2.69, 7.9], [1.38, 7.64, 8.13], [1.74, 2.25, 9.2], [4.09, 7.71, 8.93], [0.09, 3.42, 9.15], [2.43, 8.93, 9.29], [3.45, 4.98, 9.36], [0.89, 10.18, 9.25], [1.3, 5.1, 9.9], [3.6, 10.37, 9.99], [2.53, 5.1, 10.25], [0.08, 10.41, 10.18], [4.25, 2.74, 10.99], [1.9, 8.05, 11.03], [4.8, 6.66, 11.15], [2.42, 1.19, 11.12], [2.88, 5.32, 11.45], [0.5, 10.73, 11.37], [4.78, 2.99, 12.14], [2.4, 8.38, 12.17], [1.26, 2.99, 12.27], [3.68, 8.41, 12.3], [4.03, 3.19, 13.16], [1.63, 8.64, 13.16], [2.4, 4.46, 13.19], [4.8, 9.9, 13.19], [0.77, 5.72, 13.22], [3.17, 0.28, 13.22], [3.52, 5.95, 14.08], [1.12, 0.51, 14.08], [4.8, 5.97, 14.23], [2.4, 0.53, 14.23], [1.89, 3.69, 15.04], [4.29, 9.13, 15.04], [2.4, 7.71, 15.2], [4.8, 2.27, 15.2], [0.51, 6.29, 15.37], [2.91, 0.85, 15.37], [2.4, 4.01, 16.18], [4.8, 9.45, 16.18], [3.68, 4.03, 16.33], [1.28, 9.47, 16.33], [1.63, 4.25, 17.18], [4.03, 9.69, 17.18], [4.8, 5.52, 17.21], [2.4, 0.08, 17.21], [3.17, 6.78, 17.24], [0.77, 1.34, 17.24], [1.12, 7.01, 18.1], [3.52, 1.57, 18.1], [2.4, 7.03, 18.25], [4.8, 1.59, 18.25], [4.29, 4.75, 19.06], [1.89, 10.19, 19.06], [4.8, 8.77, 19.22], [2.4, 3.33, 19.22], [2.91, 7.35, 19.39], [0.51, 1.9, 19.39], [4.8, 5.06, 20.2], [2.4, 10.51, 20.2], [1.28, 5.09, 20.35], [3.68, 10.53, 20.35], [4.03, 5.31, 21.2], [1.63, 10.75, 21.2], [2.4, 6.58, 21.23], [4.8, 1.13, 21.23], [0.77, 7.84, 21.26], [3.17, 2.4, 21.26], [3.57, 8.0, 22.22], [1.11, 2.62, 22.1], [0.05, 8.09, 22.3], [2.39, 2.59, 22.27], [1.85, 5.71, 23.02], [4.23, 0.3, 22.94], [2.45, 9.82, 23.27], [4.68, 4.32, 23.23], [0.62, 8.46, 23.39], [2.87, 2.8, 23.45], [2.15, 5.89, 24.24], [4.6, 0.49, 24.16], [3.28, 5.53, 24.72], [1.06, 0.54, 24.4], [1.24, 6.31, 25.07], [3.73, 0.52, 25.07], [0.47, 8.14, 25.48], [2.21, 1.84, 25.26], [3.33, 8.43, 25.08], [0.69, 3.42, 25.44], [1.8, 9.36, 26.38], [3.39, 3.08, 26.2], [2.99, 9.01, 26.2], [4.55, 3.55, 26.32], [2.15, 5.02, 26.77], [3.98, 9.12, 27.04], [4.8, 4.33, 27.34], [4.7, 1.43, 48.88], [2.47, 2.29, 47.72], [3.13, 10.47, 47.73], [1.67, 3.93, 46.98], [3.99, 1.23, 47.17], [4.83, 2.9, 46.64], [0.72, 0.18, 46.65], [3.25, 1.01, 45.36], [2.42, 3.74, 45.19], [0.08, 9.94, 44.07], [0.81, 1.83, 44.05], [3.99, 0.78, 43.51], [1.61, 3.49, 43.47], [2.39, 10.6, 42.93], [3.15, 2.5, 42.91], [0.84, 3.25, 41.73], [4.77, 0.54, 41.65], [2.46, 1.3, 40.47], [3.22, 4.08, 40.45], [1.6, 3.02, 39.9], [4.0, 0.3, 39.9], [4.79, 1.97, 39.34], [0.75, 10.2, 39.33], [3.24, 0.06, 38.15], [2.37, 2.8, 38.06], [0.06, 3.55, 36.89], [0.82, 0.89, 36.87], [4.0, 10.72, 36.31], [1.6, 2.56, 36.32], [2.39, 4.22, 35.76], [3.15, 1.57, 35.74], [0.84, 2.32, 34.57], [4.77, 10.49, 34.48], [2.46, 0.36, 33.3], [3.22, 3.14, 33.29], [1.61, 2.07, 32.72], [4.01, 10.25, 32.71], [4.79, 1.03, 32.16], [0.74, 3.81, 32.16], [3.33, 10.05, 30.93], [2.3, 1.79, 30.86], [0.05, 2.51, 29.65], [0.84, 10.83, 29.44], [4.01, 9.77, 28.89], [1.65, 1.62, 29.04], [2.39, 3.39, 28.67], [3.23, 0.7, 28.48], [1.13, 1.5, 27.21], [4.7, 6.88, 48.88], [2.47, 7.73, 47.72], [3.13, 5.03, 47.73], [1.67, 9.38, 46.98], [3.99, 6.68, 47.17], [4.83, 8.34, 46.64], [0.72, 5.62, 46.65], [3.25, 6.45, 45.36], [2.42, 9.18, 45.19], [0.08, 4.5, 44.07], [0.81, 7.28, 44.05], [3.99, 6.22, 43.51], [1.61, 8.94, 43.47], [2.39, 5.16, 42.93], [3.15, 7.95, 42.91], [0.84, 8.7, 41.73], [4.77, 5.99, 41.65], [2.46, 6.74, 40.47], [3.22, 9.52, 40.45], [1.6, 8.47, 39.9], [4.0, 5.75, 39.9], [4.79, 7.41, 39.34], [0.75, 4.76, 39.33], [3.24, 5.51, 38.15], [2.37, 8.24, 38.06], [0.06, 8.99, 36.89], [0.82, 6.33, 36.87], [4.0, 5.28, 36.31], [1.6, 8.0, 36.32], [2.39, 9.67, 35.76], [3.15, 7.01, 35.74], [0.84, 7.76, 34.57], [4.77, 5.05, 34.48], [2.46, 5.8, 33.3], [3.22, 8.58, 33.29], [1.58, 7.55, 32.79], [4.0, 4.81, 32.74], [4.79, 6.47, 32.2], [0.76, 9.28, 32.17], [3.24, 4.56, 30.99], [2.36, 7.27, 31.02], [4.78, 8.07, 29.81], [0.83, 5.38, 29.78], [4.12, 4.28, 29.24], [1.54, 7.11, 29.31], [2.24, 8.81, 28.91], [3.09, 6.09, 28.64], [0.88, 6.9, 27.52]], "largest_force_eV_per_A": 0.062}, "notes_on_the_results": {"warnings": ["CaMgC₂O₆'s bare levels, and so the dipole, are those of its partly filled plane, and may be far from a real surface's. So may the line-up, where the crystals hardly bond.", "ZnPdF₆'s bare levels, and so the dipole, are those of its partly filled plane, and may be far from a real surface's. So may the line-up, where the crystals hardly bond.", "Alone, the slab of CaMgC₂O₆ has rearranged, moving an atom of O by 2.1 Å. Its bare levels are that slab's, and the work is measured against it."]}, "run_times": ["structure search with the learned potential PET-MAD and D3 (196 atoms): 907 s on 16 vCPUs (AMD EPYC).", "r²SCAN+rVV10 potentials and edges of a bulk crystal in our DFT code, 2 runs (8 to 10 atoms): 6 to 8 s each on 16 vCPUs (AMD EPYC).", "HSE06 band edges of a bulk crystal in our DFT code, 2 runs (8 to 10 atoms): 7 to 15 s each on 16 vCPUs (AMD EPYC, Intel Xeon).", "r²SCAN+rVV10 relaxation of a slab in our DFT code, 3 runs (96 to 196 atoms): 114 to 1,156 s each on 16 vCPUs (Intel Xeon).", "r²SCAN+rVV10 single point of a slab in our DFT code, 3 runs (96 to 196 atoms): 47 to 376 s each on 16 vCPUs (Intel Xeon)."]}